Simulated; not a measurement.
{"formula": "V4WS8", "space_group": "P6_3/mmc", "property": "a calculation that gave no result", "of": {"calculation": "magnetocrystalline anisotropy", "settings": {"functional": "r2SCAN", "self-consistent": false}}, "method": {"name": "magnetocrystalline anisotropy, for the crystal as relaxed in r²SCAN", "program": "dft"}, "notes": ["The remaining notes are on the crystal's structure and ground state.", "The magnetic orders were compared without spin–orbit coupling, which is strong on W, and can change which is lowest.", "r²SCAN can give a metal moments that are too large, or that the real one lacks, and can choose the wrong order."], "caution": "The crystal's structure or ground state is in some doubt; see the notes after the results.", "structure": {"cell": {"a": 6.439, "c": 11.948}, "sites": [["W", "2a", 0, 0, 0], ["V", "2b", 0, 0, 0.25], ["V", "6h", 0.4916, 0.9832, 0.25], ["S", "4f", "1/3", "2/3", 0.124], ["S", "12k", 0.167, 0.334, 0.6284]], "relaxed_in": "r²SCAN", "starting_structure": "a guess, made by putting other elements into a known structure and scaling its cell"}, "ground_state": {"method": "r²SCAN", "program": "dft", "energy_above_hull_meV_per_atom": 164, "magnetic_order": "ferrimagnetic", "kind_of_order_is_decided_in_this_method": false}, "notes_on_the_results": {"notes": ["The anisotropy is not settled, since the spins' response to spin–orbit coupling could not be solved.", "The remaining notes are on the crystal's structure and ground state.", "The magnetic order is undecided, since the lowest states are too close to rank with confidence.", "In its magnetic order, a distortion shifts atoms by up to 0.01 Å, which is averaged out in the structure that is given.", "The ground state's bands, in r²SCAN, touch or overlap only slightly, and that functional can close a real gap.", "Spin–orbit coupling takes the ground state's density of states at the Fermi level from 0.07 to 0.10 per eV per atom."]}, "run_times": {"this_calculation": ["r²SCAN single point with force-theorem magnetic anisotropy, stopped by an error (26 atoms, 108 k-points, spin-polarised): 4.8 min on 16 vCPUs (AMD EPYC)."]}}